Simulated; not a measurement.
{"material": "Fm-3m ScN(100) on F-43m ZnTe(100)", "family": "junctions of semiconductors and insulators", "design": {"substrate": "ZnTe", "film": "ScN", "fit": 1}, "method": "One abrupt interface between two stoichiometric slabs in vacuum, at 0 K, with the film strained to the substrate. Indices are on the axes of each space group's standard setting. Each crystal was relaxed beforehand in r²SCAN+rVV10 in VASP. The learned potential PET-MAD ranked its faces and endings, and with D3 chose the arrangement, and but for magnetic metals and some other magnets set the film's thinning and inner displacements and each slab's far face, which DFT holds as they are. r²SCAN+rVV10 in our DFT code (PAW, 480 eV, dipole correction) relaxed up to 6 Å on each side of the interface, and the same atoms of each slab alone, for up to three pairs of endings. The values are those of the pair with the highest work of separation less the cost of its two cuts, which is the potential's less what the bare slabs gain in DFT. Band edges are those of the unstrained bulk crystals in HSE06, plus any spin–orbit shift from r²SCAN in VASP, lined up by the atoms' potentials in each slab's middle, and followed to the interface along any field there.", "check_against_measurements": {"summary": "The valence offsets were compared with published measurements on 103 pairs, whatever face was measured, and the conduction offsets on 40, many of them derived from measured gaps. They were 0.91 and 0.93 eV off (root mean square). Half of the valence offsets were within 0.38 eV, but 19 missed by over 1 eV, and the worst by 3.9 eV. Sorted afterwards, those with a face that is said to be made neutral by a partly filled plane, or with a warning of a field, did no better than predicting no change, and those with a gap of over 6 eV were about 1.2 eV off. The work and the dipole are unchecked. About a fifth of the library was added after this comparison: most of its magnets, ordered alloys and semimetals, every crystal of over 24 atoms, and those with Pr, Nd or a noble gas.", "properties": {"valence offset": {"bar": "missed, with a mean error in a change of 0.92 eV, against a bar of 0.35 and 1.76 for predicting no change", "least_change_taken_as_resolved": "0.95 eV"}, "conduction offset": {"bar": "missed, with a mean error in a change of 0.70 eV, against a bar of 0.35 and 1.42 for predicting no change", "least_change_taken_as_resolved": "0.95 eV"}}}, "known_limit": "Our DFT code often warns that a k-mesh, which is shifted off Γ, lacks the crystal's symmetry. For 107 bulk crystals with that warning, the HSE06 gaps were within 0.1 eV of VASP's. Its effect on the slabs is untested.", "warnings": ["Nothing tests how far the two crystals would react in time, or whether this interface could be grown. Other faces, endings or oxygen contents can give very different values."], "caution": "Some of these results are doubtful; see the notes after them.", "substrate": {"formula": "ZnTe", "space_group": "F-43m", "lattice_lengths_A": [6.085, 6.085, 6.085], "face": "(100)", "cells_in_the_ending": 2, "outer_planes_before_relaxing": "Zn, Te₂ at 1.5 Å", "on_the_relaxed_bare_face": "each element's outermost atom lies at a depth of 0.0 Å for Zn and 0.0 Å for Te", "hse06_gap_eV": 2.03, "r2scan_rvv10_gap_without_spin_orbit_coupling_eV": 1.83, "spin_orbit_coupling_included": true, "bare_ionisation_energy_eV": 5.19, "bare_electron_affinity_eV": 3.15}, "film": {"formula": "ScN", "space_group": "Fm-3m", "lattice_lengths_A": [4.503, 4.503, 4.503], "face": "(100)", "cells_in_the_ending": 1, "outer_planes_before_relaxing": "ScN, ScN at 2.3 Å", "on_the_relaxed_bare_face": "each element's outermost atom lies at a depth of 0.0 Å for Sc and 0.0 Å for N", "note": "The lattice lengths are the unstrained crystal's, and the bare levels the strained film's.", "hse06_gap_eV": 0.92, "r2scan_rvv10_gap_without_spin_orbit_coupling_eV": 0.32, "spin_orbit_coupling_included": false, "bare_ionisation_energy_eV": 3.68, "bare_electron_affinity_eV": 2.76}, "fit": "4 cells of ScN(100) on 2 of ZnTe(100), with [01-1] along [001], in 37.0 Å² and 104 atoms; the film is strained by −4.5% and −4.5% in the plane and +2.3% along its normal", "values": {"valence_offset_eV": 0.06, "conduction_offset_eV": -1.06, "work_of_separation_J_per_m2": 0.9, "shortest_distance_across_A": 2.0, "interface_dipole_eV": -1.45, "alignment": "between types I and II, as the two valence edges are nearly level"}, "standard_errors": {}, "definitions": {"valence_offset_eV": "The film's valence edge less the substrate's.", "conduction_offset_eV": "The film's conduction edge less the substrate's.", "work_of_separation_J_per_m2": "The energy to part the interface into two relaxed slabs, with the film still strained.", "shortest_distance_across_A": "The shortest distance between an atom of the substrate and one of the film.", "interface_dipole_eV": "How far joining raises the film's levels against the substrate's, from where a common vacuum level puts them."}, "search": ["the learned potential PET-MAD, with D3's dispersion, relaxed 32 placings of 2 pairs of endings, and has a work of separation of 1.10 J/m² for this one", "ZnTe(100) is made neutral by a partly filled outer plane, and ends, before relaxing and in 2 cells of its face, in Zn, Te₂ at 1.5 Å", "ScN ends, before relaxing and in one cell of its face, in ScN, ScN at 2.3 Å"], "other_endings": ["in the same DFT with ZnTe ending in Te, Zn₂ at 1.5 Å, which ranks 0.85 J/m² behind: valence offset +1.63 eV, conduction offset +0.52 eV, dipole −0.86 eV and work of separation 0.27 J/m², with a bare ionisation energy of 6.17 eV for ZnTe and N–Te nearest across (its joined cell's furthest atom, of Zn, moved 0.80 Å; less sure, for charge in r²SCAN's own bands)"], "bonding": "shortest distance across 2.00 Å (N–Zn, the film's atom first); contacts within 1.17 times their covalent radii and 0.7 Å of both atoms' shortest: N–Zn 2.7 per nm² at 2.00 Å, Sc–Te 5.4 per nm² at 3.11 Å", "structure": {"cell_A": [[4.303, 4.303, 0.0], [-4.303, 4.303, 0.0], [0.0, 0.0, 53.76]], "symbols": "Zn Te Te Zn Zn Te Te Zn Zn Te Te Zn Zn Te Te Zn Zn Te Te Zn Zn Te Te Zn Sc N Sc N Sc N Sc N Sc N Sc N Sc N Sc N Sc N Sc N Sc N Sc N Sc N Sc N Sc N Sc N Sc N Sc N Sc N Sc N Sc N Sc N Sc N Sc N Sc N Sc N Sc N Sc N Sc N Sc N Sc N Sc N Sc N Sc N Sc N Sc N Sc N Sc N Sc N Sc N", "substrate_atoms": 24, "positions_from_the_learned_potential_A": [[-0.0, 0.01, 7.38], [0.0, 6.18, 7.43], [0.0, 2.44, 7.43], [-2.15, 6.45, 9.02], [-2.15, 2.15, 9.02], [-2.16, 4.3, 10.56], [2.17, 4.3, 10.56], [-4.3, 4.3, 12.08], [0.0, 4.3, 12.08], [0.0, 6.45, 13.61], [0.0, 2.15, 13.61], [2.15, 2.15, 15.13], [-2.15, 2.15, 15.13], [-2.15, 4.3, 16.65], [2.15, 4.3, 16.65], [-4.3, 4.3, 18.17], [0.0, 4.3, 18.17], [-0.01, 6.44, 19.69], [-0.01, 2.16, 19.69], [2.15, 2.15, 21.2], [2.15, 6.45, 21.2], [-2.35, 4.3, 22.73], [2.35, 4.3, 22.73], [-0.0, 4.3, 23.7], [2.15, 6.45, 46.36], [-0.0, 6.45, 46.38], [-0.0, 6.45, 44.12], [2.15, 6.45, 44.14], [2.15, 6.45, 41.86], [-0.0, 6.45, 41.86], [-0.0, 6.45, 39.56], [2.15, 6.45, 39.56], [2.15, 6.45, 37.26], [-0.0, 6.45, 37.26], [-0.0, 6.45, 34.96], [2.15, 6.45, 34.96], [2.15, 6.45, 32.65], [-0.0, 6.45, 32.65], [-0.0, 6.45, 30.4], [2.15, 6.45, 30.41], [2.15, 6.45, 28.11], [-0.0, 6.44, 28.1], [-0.0, 6.48, 25.91], [2.15, 6.45, 25.93], [-0.0, 4.3, 46.36], [-2.15, 4.3, 46.38], [-2.15, 4.3, 44.12], [-0.0, 4.3, 44.14], [-0.0, 4.3, 41.86], [-2.16, 4.3, 41.86], [-2.16, 4.3, 39.56], [-0.0, 4.3, 39.56], [-0.0, 4.3, 37.26], [-2.16, 4.3, 37.26], [-2.16, 4.3, 34.96], [-0.0, 4.3, 34.96], [-0.0, 4.3, 32.65], [-2.16, 4.3, 32.65], [-2.16, 4.3, 30.39], [-0.0, 4.3, 30.38], [-0.0, 4.3, 28.15], [-2.14, 4.3, 28.12], [-2.19, 4.3, 25.8], [-0.0, 4.3, 25.7], [-0.0, 8.6, 46.36], [2.15, 4.3, 46.38], [2.15, 4.3, 44.12], [-0.0, 8.6, 44.14], [-0.0, 8.6, 41.86], [2.15, 4.3, 41.86], [2.15, 4.3, 39.56], [-0.0, 8.6, 39.56], [-0.0, 8.6, 37.26], [2.15, 4.3, 37.26], [2.15, 4.3, 34.96], [-0.0, 8.6, 34.96], [-0.0, 8.6, 32.65], [2.15, 4.3, 32.65], [2.15, 4.3, 30.39], [4.3, 4.3, 30.4], [-0.0, 8.6, 28.14], [2.14, 4.3, 28.12], [2.18, 4.3, 25.8], [-0.0, 8.6, 25.95], [-2.16, 6.45, 46.36], [-0.0, 2.15, 46.38], [-0.0, 2.15, 44.12], [-2.16, 6.45, 44.14], [-2.16, 6.45, 41.86], [-0.0, 2.15, 41.86], [-0.0, 2.15, 39.56], [-2.16, 6.45, 39.56], [-2.16, 6.45, 37.26], [-0.0, 2.15, 37.26], [-0.0, 2.15, 34.96], [-2.16, 6.45, 34.96], [-2.16, 6.45, 32.65], [-0.0, 2.15, 32.65], [-0.0, 2.14, 30.4], [-2.16, 6.45, 30.4], [-2.15, 6.45, 28.11], [-0.0, 2.16, 28.1], [-0.0, 2.11, 25.91], [-2.15, 6.45, 25.93]], "relaxed_positions_A": [[-0.0, 0.01, 7.38], [0.0, 6.18, 7.43], [0.0, 2.44, 7.43], [-2.15, 6.45, 9.02], [-2.15, 2.15, 9.02], [-2.16, 4.3, 10.56], [2.17, 4.3, 10.56], [-4.3, 4.3, 12.08], [0.0, 4.3, 12.08], [0.0, 6.45, 13.61], [0.0, 2.15, 13.61], [2.15, 2.15, 15.13], [-2.15, 2.15, 15.13], [-2.15, 4.3, 16.65], [2.15, 4.3, 16.65], [-4.3, 4.3, 18.17], [0.0, 4.3, 18.17], [-0.0, 6.45, 19.67], [-0.0, 2.16, 19.67], [2.15, 2.15, 21.18], [2.15, 6.45, 21.18], [-2.34, 4.3, 22.7], [2.34, 4.3, 22.7], [-0.0, 4.3, 23.7], [2.15, 6.45, 46.46], [-0.0, 6.45, 46.48], [-0.0, 6.45, 44.22], [2.15, 6.45, 44.24], [2.15, 6.45, 41.96], [-0.0, 6.45, 41.96], [-0.0, 6.45, 39.66], [2.15, 6.45, 39.66], [2.15, 6.45, 37.36], [-0.0, 6.45, 37.36], [-0.0, 6.45, 35.06], [2.15, 6.45, 35.06], [2.15, 6.45, 32.75], [-0.0, 6.45, 32.75], [-0.0, 6.45, 30.47], [2.15, 6.45, 30.48], [2.15, 6.45, 28.14], [-0.0, 6.44, 28.13], [-0.0, 6.49, 25.93], [2.15, 6.45, 25.96], [-0.0, 4.3, 46.46], [-2.15, 4.3, 46.48], [-2.15, 4.3, 44.22], [-0.0, 4.3, 44.24], [-0.0, 4.3, 41.96], [-2.15, 4.3, 41.96], [-2.15, 4.3, 39.66], [-0.0, 4.3, 39.66], [-0.0, 4.3, 37.36], [-2.15, 4.3, 37.36], [-2.15, 4.3, 35.06], [-0.0, 4.3, 35.06], [-0.0, 4.3, 32.75], [-2.15, 4.3, 32.75], [-2.16, 4.3, 30.45], [-0.0, 4.3, 30.43], [-0.0, 4.3, 28.2], [-2.14, 4.3, 28.18], [-2.19, 4.3, 25.81], [-0.0, 4.3, 25.69], [-0.0, 8.6, 46.46], [2.15, 4.3, 46.48], [2.15, 4.3, 44.22], [-0.0, 8.6, 44.24], [-0.0, 8.6, 41.96], [2.15, 4.3, 41.96], [2.15, 4.3, 39.66], [-0.0, 8.6, 39.66], [-0.0, 8.6, 37.36], [2.15, 4.3, 37.36], [2.15, 4.3, 35.06], [-0.0, 8.6, 35.06], [-0.0, 8.6, 32.75], [2.15, 4.3, 32.75], [2.15, 4.3, 30.45], [4.3, 4.3, 30.45], [-0.0, 8.6, 28.17], [2.14, 4.3, 28.18], [2.18, 4.3, 25.81], [-0.0, 8.6, 25.97], [-2.15, 6.45, 46.46], [-0.0, 2.15, 46.48], [-0.0, 2.15, 44.22], [-2.15, 6.45, 44.24], [-2.15, 6.45, 41.96], [-0.0, 2.15, 41.96], [-0.0, 2.15, 39.66], [-2.15, 6.45, 39.66], [-2.15, 6.45, 37.36], [-0.0, 2.15, 37.36], [-0.0, 2.15, 35.06], [-2.15, 6.45, 35.06], [-2.15, 6.45, 32.75], [-0.0, 2.15, 32.75], [-0.0, 2.14, 30.47], [-2.15, 6.45, 30.48], [-2.15, 6.45, 28.14], [-0.0, 2.16, 28.13], [-0.0, 2.11, 25.93], [-2.15, 6.45, 25.96]], "largest_force_eV_per_A": 0.028}, "notes_on_the_results": {"warnings": ["ZnTe's bare levels, and so the dipole, are those of its partly filled plane, and may be far from a real surface's. So may the line-up, where the crystals hardly bond.", "In the slab of ScN, the elements' potentials have shifted from the bulk's by amounts that differ by 0.46 eV, and their mean places its edges.", "Alone, the slab of ZnTe has rearranged, moving an atom of Zn by 1.4 Å. Its bare levels are that slab's, and the work is measured against it."]}, "run_times": ["structure search with the learned potential PET-MAD and D3 (104 atoms): 150 s on 16 vCPUs (AMD EPYC).", "r²SCAN+rVV10 potentials and edges of a bulk crystal in our DFT code, 2 runs (2 atoms): 3 to 4 s each on 16 vCPUs (AMD EPYC).", "HSE06 band edges of a bulk crystal in our DFT code, 2 runs (2 atoms): 4 to 26 s each on 16 vCPUs (AMD EPYC, Intel Xeon).", "r²SCAN+rVV10 relaxation of a slab in our DFT code, 5 runs (24 to 104 atoms): 37 to 954 s each on 16 vCPUs (AMD EPYC, Intel Xeon).", "r²SCAN+rVV10 single point of a slab in our DFT code, 5 runs (24 to 104 atoms): 23 to 195 s each on 16 vCPUs (AMD EPYC, Intel Xeon)."]}